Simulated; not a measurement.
{"material": "Pnma YScO₃(001) on Pbca ZnAs(010)", "family": "junctions of semiconductors and insulators", "design": {"substrate": "ZnAs", "film": "YScO3", "fit": 1}, "method": "One abrupt interface between two stoichiometric slabs in vacuum, at 0 K, with the film strained to the substrate. Indices are on the axes of each space group's standard setting. Each crystal was relaxed beforehand in r²SCAN+rVV10 in VASP. The learned potential PET-MAD ranked its faces and endings, and with D3 chose the arrangement, and but for magnetic metals and some other magnets set the film's thinning and inner displacements and each slab's far face, which DFT holds as they are. r²SCAN+rVV10 in our DFT code (PAW, 480 eV, dipole correction) relaxed up to 6 Å on each side of the interface, and the same atoms of each slab alone, for up to three pairs of endings. The values are those of the pair with the highest work of separation less the cost of its two cuts, which is the potential's less what the bare slabs gain in DFT. Band edges are those of the unstrained bulk crystals in HSE06, plus any spin–orbit shift, lined up by the atoms' potentials in each slab's middle, and followed to the interface along any field there. The spin–orbit shifts of ZnAs and YScO₃ are from r²SCAN in VASP.", "check_against_measurements": {"summary": "The valence offsets were compared with published measurements on 103 pairs, whatever face was measured, and the conduction offsets on 40, many of them derived from measured gaps. They were 0.91 and 0.93 eV off (root mean square). Half of the valence offsets were within 0.38 eV, but 19 missed by over 1 eV, and the worst by 3.9 eV. Sorted afterwards, those with a face that is said to be made neutral by a partly filled plane, or with a warning of a field, did no better than predicting no change, and those with a gap of over 6 eV were about 1.2 eV off. The work and the dipole are unchecked. About a fifth of the library was added after this comparison: most of its magnets, ordered alloys and semimetals, every crystal of over 24 atoms, and those with Pr, Nd or a noble gas.", "properties": {"valence offset": {"bar": "missed, with a mean error in a change of 0.92 eV, against a bar of 0.35 and 1.76 for predicting no change", "least_change_taken_as_resolved": "0.95 eV"}, "conduction offset": {"bar": "missed, with a mean error in a change of 0.70 eV, against a bar of 0.35 and 1.42 for predicting no change", "least_change_taken_as_resolved": "0.95 eV"}}}, "warnings": ["Nothing tests how far the two crystals would react in time, or whether this interface could be grown. Other faces, endings or oxygen contents can give very different values."], "caution": "Some of these results are doubtful; see the notes after them.", "substrate": {"formula": "ZnAs", "space_group": "Pbca", "lattice_lengths_A": [5.661, 7.215, 7.531], "face": "(010)", "cells_in_the_ending": 1, "outer_planes_before_relaxing": "Zn₂, As₂ at 0.3 Å, As₂ at 1.4 Å, Zn₂ at 1.7 Å", "on_the_relaxed_bare_face": "each element's outermost atom lies at a depth of 0.0 Å for As and 0.7 Å for Zn", "hse06_gap_eV": 0.91, "r2scan_rvv10_gap_without_spin_orbit_coupling_eV": 0.78, "spin_orbit_coupling_included": true, "bare_ionisation_energy_eV": 4.87, "bare_electron_affinity_eV": 3.96}, "film": {"formula": "YScO3", "space_group": "Pnma", "lattice_lengths_A": [5.715, 7.888, 5.417], "face": "(001)", "cells_in_the_ending": 1, "outer_planes_before_relaxing": "O₂, O at 0.3 Å, Y₂Sc₂ at 1.0 Å, O at 1.7 Å", "on_the_relaxed_bare_face": "each element's outermost atom lies at a depth of 0.0 Å for O, 0.5 Å for Y and 0.8 Å for Sc", "note": "The lattice lengths are the unstrained crystal's, and the bare levels the strained film's.", "hse06_gap_eV": 6.29, "r2scan_rvv10_gap_without_spin_orbit_coupling_eV": 5.03, "spin_orbit_coupling_included": true, "bare_ionisation_energy_eV": 6.76, "bare_electron_affinity_eV": 0.47}, "fit": "1 cell of YScO₃(001) on 1 of ZnAs(010), with [100] along [100], in 42.6 Å² and 126 atoms; the film is strained by −0.9% and −4.5% in the plane and +2.1% along its normal", "values": {"valence_offset_eV": -3.13, "conduction_offset_eV": 2.26, "work_of_separation_J_per_m2": 0.93, "shortest_distance_across_A": 2.01, "interface_dipole_eV": -1.24, "alignment": "straddling (type I), with the lower conduction edge in ZnAs and the higher valence edge in ZnAs"}, "standard_errors": {}, "definitions": {"valence_offset_eV": "The film's valence edge less the substrate's.", "conduction_offset_eV": "The film's conduction edge less the substrate's.", "work_of_separation_J_per_m2": "The energy to part the interface into two relaxed slabs, with the film still strained.", "shortest_distance_across_A": "The shortest distance between an atom of the substrate and one of the film.", "interface_dipole_eV": "How far joining raises the film's levels against the substrate's, from where a common vacuum level puts them."}, "search": ["the learned potential PET-MAD, with D3's dispersion, relaxed 32 placings, and has a work of separation of 0.97 J/m² for this one", "ZnAs ends, before relaxing and in one cell of its face, in Zn₂, As₂ at 0.3 Å, As₂ at 1.4 Å, Zn₂ at 1.7 Å", "YScO₃ ends, before relaxing and in one cell of its face, in O₂, O at 0.3 Å, Y₂Sc₂ at 1.0 Å, O at 1.7 Å"], "other_endings": [], "bonding": "shortest distance across 2.01 Å (O–Zn, the film's atom first); contacts within 1.17 times their covalent radii and 0.7 Å of both atoms' shortest: O–Zn 4.7 per nm² at 2.01–2.04 Å, Y–As 4.7 per nm² at 3.09–3.19 Å", "structure": {"cell_A": [[5.661, 0.0, 0.0], [0.0, 7.531, 0.0], [0.0, 0.0, 57.6]], "symbols": "Zn Zn As As As As Zn Zn Zn Zn As As As As Zn Zn Zn Zn As As As As Zn Zn Zn Zn As As As As Zn Zn Zn Zn As As As As Zn Zn Zn Zn As As As As Zn Zn Zn Zn As As As As Zn Zn O O O Y Sc Sc Y O O O O O O Y Sc Sc Y O O O O O O Y Sc Sc Y O O O O O O Y Sc Sc Y O O O O O O Y Sc Sc Y O O O O O O Y Sc Sc Y O O O O O O Y Sc Sc Y O O O", "substrate_atoms": 56, "positions_from_the_learned_potential_A": [[0.41, 6.59, 7.79], [3.24, 4.71, 7.8], [2.03, 0.74, 7.11], [4.86, 3.02, 7.11], [3.62, 6.97, 8.45], [0.79, 4.32, 8.45], [5.6, 1.32, 8.74], [2.77, 2.43, 8.74], [2.65, 6.54, 10.68], [5.48, 4.75, 10.68], [0.79, 0.77, 10.98], [3.62, 3.0, 10.99], [4.88, 6.77, 12.03], [2.05, 4.53, 12.03], [3.05, 1.0, 12.33], [0.22, 2.76, 12.33], [0.22, 6.53, 14.27], [3.05, 4.77, 14.27], [2.05, 0.76, 14.57], [4.88, 3.0, 14.57], [3.61, 6.77, 15.64], [0.78, 4.53, 15.64], [5.44, 1.0, 15.94], [2.61, 2.76, 15.94], [2.61, 6.53, 17.87], [5.44, 4.77, 17.87], [0.78, 0.76, 18.18], [3.61, 3.0, 18.18], [4.88, 6.77, 19.24], [2.05, 4.53, 19.24], [3.05, 1.0, 19.55], [0.22, 2.76, 19.55], [0.22, 6.53, 21.48], [3.05, 4.77, 21.48], [2.05, 0.76, 21.78], [4.88, 3.0, 21.78], [3.61, 6.77, 22.85], [0.78, 4.53, 22.85], [5.44, 1.0, 23.15], [2.61, 2.76, 23.15], [2.61, 6.53, 25.09], [5.44, 4.77, 25.09], [0.78, 0.76, 25.39], [3.61, 3.0, 25.39], [4.88, 6.76, 26.42], [2.04, 4.51, 26.45], [3.03, 1.0, 26.69], [0.19, 2.77, 26.81], [0.09, 6.4, 28.67], [2.95, 4.79, 28.7], [1.98, 0.78, 28.88], [4.95, 3.07, 29.12], [3.49, 6.82, 29.95], [0.88, 4.56, 30.27], [5.37, 0.86, 30.17], [2.73, 2.7, 30.22], [1.93, 5.96, 50.46], [1.93, 2.07, 50.46], [5.15, 4.01, 50.49], [2.91, 0.25, 49.67], [0.09, 2.21, 49.67], [0.09, 5.81, 49.67], [3.02, 4.02, 50.0], [5.13, 0.25, 49.75], [3.86, 5.46, 48.51], [3.85, 2.56, 48.51], [0.78, 5.57, 47.81], [0.77, 2.45, 47.81], [2.3, 0.25, 47.61], [5.1, 4.01, 46.95], [2.64, 2.15, 46.9], [2.64, 5.87, 46.9], [0.16, 0.25, 46.73], [2.94, 4.01, 46.15], [4.34, 6.41, 45.79], [4.34, 1.62, 45.79], [1.53, 6.37, 45.15], [1.52, 1.66, 45.15], [0.09, 4.01, 44.84], [2.94, 0.25, 44.17], [5.42, 2.13, 44.11], [5.42, 5.9, 44.11], [2.24, 4.01, 44.05], [5.1, 0.25, 43.39], [3.66, 5.42, 43.07], [3.66, 2.6, 43.07], [0.83, 5.42, 42.38], [0.83, 2.6, 42.38], [2.27, 0.25, 42.07], [5.08, 4.01, 41.4], [2.59, 2.13, 41.34], [2.59, 5.9, 41.34], [0.11, 0.25, 41.28], [2.92, 4.01, 40.62], [4.36, 6.37, 40.31], [4.35, 1.66, 40.3], [1.53, 6.37, 39.62], [1.52, 1.66, 39.62], [0.09, 4.01, 39.3], [2.94, 0.25, 38.64], [5.42, 2.13, 38.58], [5.42, 5.9, 38.58], [2.24, 4.01, 38.52], [5.1, 0.25, 37.85], [3.66, 5.42, 37.54], [3.66, 2.6, 37.54], [0.87, 5.4, 36.89], [0.83, 2.6, 36.84], [2.27, 0.25, 36.53], [5.07, 4.05, 35.9], [2.57, 2.11, 35.8], [2.59, 5.93, 35.8], [0.12, 0.25, 35.79], [2.9, 4.01, 35.12], [4.46, 6.25, 34.94], [4.37, 1.68, 34.81], [1.36, 6.4, 34.14], [1.41, 1.73, 34.07], [5.63, 4.01, 33.59], [2.27, 0.19, 32.6], [5.17, 2.09, 33.11], [5.18, 5.93, 33.1], [2.21, 4.0, 33.09], [0.09, 0.35, 32.09], [3.35, 5.7, 32.5], [3.32, 2.28, 32.1]], "relaxed_positions_A": [[0.41, 6.59, 7.79], [3.24, 4.71, 7.8], [2.03, 0.74, 7.11], [4.86, 3.02, 7.11], [3.62, 6.97, 8.45], [0.79, 4.32, 8.45], [5.6, 1.32, 8.74], [2.77, 2.43, 8.74], [2.65, 6.54, 10.68], [5.48, 4.75, 10.68], [0.79, 0.77, 10.98], [3.62, 3.0, 10.99], [4.88, 6.77, 12.03], [2.05, 4.53, 12.03], [3.05, 1.0, 12.33], [0.22, 2.76, 12.33], [0.22, 6.53, 14.27], [3.05, 4.77, 14.27], [2.05, 0.76, 14.57], [4.88, 3.0, 14.57], [3.61, 6.77, 15.64], [0.78, 4.53, 15.64], [5.44, 1.0, 15.94], [2.61, 2.76, 15.94], [2.61, 6.53, 17.87], [5.44, 4.77, 17.87], [0.78, 0.76, 18.18], [3.61, 3.0, 18.18], [4.88, 6.77, 19.24], [2.05, 4.53, 19.24], [3.05, 1.0, 19.55], [0.22, 2.76, 19.55], [0.22, 6.53, 21.48], [3.05, 4.77, 21.48], [2.05, 0.76, 21.78], [4.88, 3.0, 21.78], [3.61, 6.77, 22.85], [0.78, 4.53, 22.85], [5.44, 1.0, 23.15], [2.61, 2.76, 23.15], [2.61, 6.53, 25.09], [5.44, 4.77, 25.09], [0.78, 0.76, 25.39], [3.61, 3.0, 25.39], [4.88, 6.76, 26.42], [2.05, 4.51, 26.47], [3.04, 1.0, 26.69], [0.2, 2.76, 26.81], [0.1, 6.4, 28.68], [2.97, 4.77, 28.73], [1.96, 0.78, 28.88], [4.95, 3.07, 29.13], [3.49, 6.82, 29.96], [0.88, 4.56, 30.28], [5.37, 0.85, 30.2], [2.72, 2.67, 30.25], [1.94, 5.96, 50.49], [1.93, 2.07, 50.5], [5.15, 4.01, 50.53], [2.91, 0.25, 49.71], [0.09, 2.21, 49.71], [0.09, 5.82, 49.71], [3.02, 4.02, 50.03], [5.13, 0.25, 49.78], [3.86, 5.46, 48.54], [3.85, 2.56, 48.55], [0.78, 5.57, 47.85], [0.78, 2.45, 47.85], [2.31, 0.25, 47.64], [5.1, 4.01, 46.99], [2.64, 2.15, 46.94], [2.64, 5.87, 46.94], [0.17, 0.25, 46.77], [2.94, 4.01, 46.19], [4.34, 6.41, 45.83], [4.34, 1.62, 45.83], [1.53, 6.37, 45.19], [1.53, 1.66, 45.19], [0.09, 4.01, 44.87], [2.95, 0.25, 44.21], [5.43, 2.13, 44.15], [5.43, 5.9, 44.15], [2.25, 4.01, 44.09], [5.1, 0.25, 43.42], [3.67, 5.42, 43.11], [3.66, 2.6, 43.11], [0.83, 5.42, 42.42], [0.84, 2.6, 42.42], [2.27, 0.25, 42.11], [5.08, 4.01, 41.44], [2.6, 2.13, 41.38], [2.6, 5.9, 41.38], [0.12, 0.25, 41.32], [2.92, 4.01, 40.66], [4.36, 6.37, 40.34], [4.36, 1.66, 40.34], [1.53, 6.37, 39.65], [1.53, 1.66, 39.65], [0.09, 4.01, 39.34], [2.95, 0.25, 38.67], [5.43, 2.13, 38.61], [5.43, 5.9, 38.61], [2.25, 4.01, 38.56], [5.1, 0.25, 37.89], [3.67, 5.42, 37.58], [3.66, 2.6, 37.58], [0.88, 5.4, 36.93], [0.83, 2.6, 36.88], [2.27, 0.25, 36.57], [5.08, 4.05, 35.92], [2.58, 2.11, 35.84], [2.6, 5.93, 35.83], [0.13, 0.25, 35.82], [2.9, 4.01, 35.16], [4.47, 6.25, 34.99], [4.36, 1.67, 34.84], [1.36, 6.4, 34.19], [1.4, 1.73, 34.11], [5.63, 4.01, 33.62], [2.28, 0.2, 32.65], [5.17, 2.1, 33.14], [5.19, 5.94, 33.13], [2.21, 4.0, 33.13], [0.1, 0.34, 32.13], [3.35, 5.71, 32.55], [3.31, 2.27, 32.14]], "largest_force_eV_per_A": 0.066}, "notes_on_the_results": {"warnings": ["In the slab of YScO₃, the elements' potentials have shifted from the bulk's by amounts that differ by 0.35 eV, and their mean places its edges.", "The comparison with measurements had no search of the whole zone, and took every spin–orbit shift from r²SCAN, so it doesn't test how the edges of ZnAs are found here."]}, "run_times": ["structure search with the learned potential PET-MAD and D3 (126 atoms): 276 s on 16 vCPUs (Intel Xeon).", "r²SCAN+rVV10 potentials and edges of a bulk crystal in our DFT code, 2 runs (16 to 20 atoms): 7 to 13 s each on 16 vCPUs (AMD EPYC).", "HSE06 band edges of a bulk crystal in our DFT code (16 atoms): 13 s on 16 vCPUs (AMD EPYC).", "HSE06 band edges of a bulk crystal in our DFT code (20 atoms): 14 s on 60 vCPUs (AMD EPYC).", "r²SCAN+rVV10 relaxation of a slab in our DFT code, 3 runs (56 to 126 atoms): 42 to 584 s each on 16 vCPUs (AMD EPYC, Intel Xeon).", "r²SCAN+rVV10 single point of a slab in our DFT code, 3 runs (56 to 126 atoms): 45 to 405 s each on 16 vCPUs (AMD EPYC, Intel Xeon).", "HSE06 band edges of ZnAs, at listed points and over the zone, in our DFT code (16 atoms): 15 s on 16 vCPUs (AMD EPYC).", "HSE06 band edges of YScO₃, at listed points and over the zone, in our DFT code (20 atoms): 14 s on 16 vCPUs (AMD EPYC)."]}